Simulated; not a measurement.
{"subject": "a clean grain boundary", "material": "TiSi2 (C54)", "boundary": "(102) twin boundary", "method": "Plane-wave PAW DFT in our DFT code, at 0 K, without vibrations or spin–orbit coupling. The cell is a periodic bicrystal of 96 atoms, with two equivalent boundaries about 13 Å apart. r²SCAN relaxed its atoms (to 0.01 eV/Å, from a shaken start in place of the program's test for saddles) and its third vector, with the other two held at r²SCAN's bulk lattice. The boundary's energy is the bicrystal's excess over the perfect crystal, on the same k-points in the plane. The work of separation is the energy to part one boundary into two faces in the same repeat, so it has no plastic work and no larger reconstruction. The faces are as the cut leaves them, and may keep part of the boundary. r²SCAN relaxed the faces on a coarser mesh, and their energy is on the bicrystal's. The values in PBEsol and RPBE are single points on r²SCAN's structures, scaled evenly to each method's own bulk volume. The bicrystal's mesh has 70 k-points, a Gaussian smearing of 0.15 eV is extrapolated to none, and the smooth cutoff's middle is 450 eV in r²SCAN, 450 eV in PBEsol and 450 eV in RPBE. The search for lower electronic states was on for these energies.", "search": "Potentials only proposed the structures. 656 trials, many with annealing, varied the grains' slide and the boundary's number of atoms, in repeats of up to 2 coincidence cells, at the crystal's own composition. Most ran on the learned potential NEP89, and the learned potential PET-MAD ranked the best. The first two searches, which were independent, ended on the same energy. r²SCAN relaxed 4 candidates, and this is the lowest that ended soundly, or the simplest within 0.003 J/m² plus 0.7% of it. The cut is the weakest that the potential found among 93 flat and wavy ones, with the two weakest compared in r²SCAN.", "lab_check": "Our energies of conducting compounds' boundaries have no lab check, as we found no usable measurement.", "our_tests": "These are of samples from all our crystals. Of 62 boundaries searched again, about three times as long and from other seeds, 4 fell by 3 to 5% in energy and no other by over 1%. In 30, grains 1.7 times as thick changed the energy by 1.3% on average (at most 6.5%), and the excess volume by 0.03 Å (10% of its mean). Relaxing 13 again, with no symmetry and the program's own tolerances and test for saddles, left 12 within 0.5%, while one grain of the other transformed. On six, VASP's r²SCAN was within 3% of our DFT code's in the work of separation, and in the energy within 4%, or 0.003 J/m² for a twin of 0.02.", "doubts": ["Its work of separation is an upper bound, as a larger repeat or a further search may find a weaker cut.", "Some of these results are doubtful; see the notes after them."], "geometry": {"relation": "The upper grain is the lower one turned by 180° about the boundary's normal.", "disorientation_deg": 83, "lower_grain's_directions": {"x": "[010]", "y": "[-201]"}, "r²SCAN_lattice_constants_A": [4.779, 8.228, 8.521], "space_group": "Fddd", "in_series": ["twins by 180° about the boundary's normal"]}, "boundary_energy_J_m2": {"r²SCAN": 1.057, "PBEsol": 1.092, "RPBE": 0.972}, "work_of_separation_J_m2": {"r²SCAN": 3.02, "PBEsol": 3.44, "RPBE": 2.59}, "agreement": "The methods agree on the sign of the boundary's energy, and span 11% of r²SCAN's value. The methods agree on the sign of the work of separation, and span 28% of r²SCAN's value.", "r²SCAN_form": {"about": "A bond joins unlike atoms within 3.47 Å, so any between like atoms go uncounted. An atom is disturbed if its nearest shells, of twelve or more atoms, lie, as a root mean square, over a tenth of the shortest bond from their places in either grain. A hole's radius is the distance from its middle to the nearest nucleus. Counts are for one boundary.", "excess_volume_A3_per_A2": 0.13, "repeat_in_coincidence_cells": 1, "repeat's_area_A2": 52.7, "the_boundary's_plane_is": "no mirror or glide plane", "disturbed_atoms_per_nm2": 28.5, "net_bonds_missing_per_nm2": 3.8, "bonds_cut_in_separation_per_nm2": 26.6, "shortest_distances_A": {"bicrystal": {"Si–Si": 2.35, "Si–Ti": 2.42, "Ti–Ti": 3.08}, "bulk": {"Si–Si": 2.52, "Si–Ti": 2.55, "Ti–Ti": 3.19}}, "roomiest_hole's_radius_A": {"bicrystal": 2.13, "bulk": 1.74}}, "r²SCAN_sites": {"about": "The 12 most disturbed of the boundary's unlike sites, and then the bulk's.", "columns": ["element", "height_over_the_boundary_A", "in_each_repeat", "bonds", "shortest_bond_A", "mean_bond_A", "voronoi_volume_A3", "bader_charge_e"], "rows": [["Si", -0.26, 1, 5, 2.58, 2.68, 14.6, -0.62], ["Si", -0.06, 1, 5, 2.61, 2.64, 14.3, -0.69], ["Ti", -0.15, 1, 10, 2.49, 2.67, 14.2, 1.25], ["Si", 1.08, 1, 5, 2.48, 2.55, 13.1, -0.84], ["Si", 0.89, 1, 4, 2.42, 2.53, 13.4, -0.62], ["Ti", 0.85, 1, 9, 2.45, 2.57, 13.5, 1.17], ["Si", -1.09, 1, 6, 2.5, 2.69, 14.1, -0.8], ["Si", -1.11, 1, 4, 2.43, 2.56, 14.3, -0.59], ["Ti", -1.0, 1, 10, 2.45, 2.67, 14.3, 1.22], ["Si", 1.23, 1, 5, 2.76, 2.88, 15.3, -0.4], ["Ti", 1.33, 1, 10, 2.48, 2.78, 15.7, 1.27], ["Ti", -1.81, 1, 9, 2.51, 2.65, 14.5, 1.22], ["Ti", "bulk", null, 10, 2.55, 2.67, 14.0, 1.25], ["Si", "bulk", null, 5, 2.55, 2.67, 13.9, -0.62]]}, "r²SCAN_other_forms": [{"repeat_in_coincidence_cells": 2, "boundary_energy_J_m2": 1.222, "excess_volume_A3_per_A2": 0.18}, {"repeat_in_coincidence_cells": 1, "boundary_energy_J_m2": 1.411, "excess_volume_A3_per_A2": 0.23}], "r²SCAN_structure": {"about": "The relaxed bicrystal, in Cartesian Å. One boundary lies at z = 12.85, and the other at about 0.", "cell": [[4.114, 6.402, 0.0], [-4.114, 6.402, 0.0], [0.0, 0.0, 25.7]], "atoms": ["Ti 0.01 12.43 0.85", "Si -1.51 6.06 0.89", "Si 1.51 6.04 1.08", "Si -0.67 8.36 1.23", "Ti 2.14 8.43 1.33", "Si 0.83 2.01 1.44", "Ti -0.02 4.32 2.24", "Si 1.31 10.68 2.32", "Si -1.29 10.65 2.34", "Si 3.40 6.59 3.16", "Ti -2.09 6.63 3.17", "Si 0.62 6.59 3.23", "Si -1.37 2.51 3.84", "Si 1.30 2.54 3.86", "Ti -0.04 8.91 3.86", "Si -0.74 4.81 4.69", "Ti 2.05 4.83 4.72", "Si 0.71 11.21 4.72", "Ti -0.01 0.75 5.51", "Si -1.35 7.14 5.51", "Si 1.36 7.14 5.52", "Si -0.74 9.44 6.27", "Ti 2.06 9.44 6.28", "Si 0.72 3.05 6.28", "Ti 0.00 5.35 7.08", "Si -2.79 5.35 7.08", "Si 2.78 5.34 7.09", "Si 0.70 7.67 7.88", "Ti -2.07 7.66 7.88", "Si -0.73 1.27 7.92", "Ti -0.03 9.96 8.67", "Si -1.36 3.57 8.67", "Si 1.32 3.56 8.70", "Ti 2.04 5.87 9.45", "Si -0.74 5.90 9.45", "Si -3.42 5.88 9.46", "Si -1.34 8.22 10.26", "Si 1.31 8.20 10.29", "Ti -0.04 1.78 10.39", "Ti -2.03 4.09 11.04", "Si 0.73 4.13 11.07", "Si -0.75 10.48 11.08", "Si 2.69 6.38 11.74", "Si -2.60 6.42 11.76", "Ti -0.03 6.46 11.85", "Si 0.58 9.07 12.59", "Ti -2.08 8.85 12.70", "Si -0.62 2.75 12.79", "Ti -0.01 0.37 13.70", "Si 1.51 6.75 13.74", "Si -1.51 6.76 13.93", "Si 0.67 4.44 14.08", "Ti -2.14 4.37 14.18", "Si -0.83 10.80 14.29", "Ti 0.02 8.49 15.09", "Si -1.31 2.13 15.17", "Si 1.29 2.16 15.19", "Si -3.40 6.21 16.01", "Ti 2.09 6.18 16.02", "Si -0.62 6.22 16.08", "Si 1.37 10.30 16.69", "Si -1.30 10.26 16.71", "Ti 0.04 3.89 16.71", "Si 0.74 7.99 17.54", "Ti -2.05 7.97 17.57", "Si -0.71 1.59 17.57", "Ti 0.01 12.06 18.36", "Si 1.35 5.66 18.36", "Si -1.36 5.66 18.37", "Si 0.74 3.36 19.12", "Ti -2.06 3.36 19.13", "Si -0.72 9.76 19.13", "Ti 0.00 7.45 19.93", "Si 2.79 7.46 19.93", "Si -2.78 7.46 19.94", "Si -0.70 5.13 20.73", "Ti 2.07 5.14 20.73", "Si 0.73 11.53 20.77", "Ti 0.03 2.84 21.52", "Si 1.36 9.23 21.52", "Si -1.32 9.25 21.55", "Ti -2.04 6.93 22.30", "Si 0.74 6.90 22.30", "Si 3.42 6.92 22.31", "Si 1.34 4.59 23.11", "Si -1.31 4.60 23.14", "Ti 0.04 11.03 23.24", "Ti 2.03 8.72 23.89", "Si -0.73 8.67 23.92", "Si 0.75 2.32 23.93", "Si -2.69 6.43 24.59", "Si 2.60 6.38 24.61", "Ti 0.03 6.35 24.70", "Si -0.58 3.73 25.44", "Ti 2.08 3.95 25.55", "Si 0.62 10.06 25.64"]}, "notes_on_the_results": {"doubts": ["With all its atoms free, the cleaved cell's thin grains or its second boundary changed, and r²SCAN's work of separation was 3.01 J/m². So the half of it around that boundary was held, which can leave the work a few per cent high.", "On the final mesh the cleaved cell has a force of 0.2 eV/Å left, counting its held atoms."]}, "run_times": ["search for the boundary's low forms, on the learned potential NEP89 (in LAMMPS) and the learned potential PET-MAD, 2 runs: 530 to 603 s each on 16 vCPUs (AMD EPYC).", "r²SCAN relaxation of the bulk, in our DFT code (6 atoms): 95 s on 16 vCPUs (AMD EPYC).", "r²SCAN relaxation of one form of the boundary, with single points of it and of the perfect crystal, in our DFT code, 3 runs (96 atoms): 327 to 339 s each on 16 vCPUs (AMD EPYC).", "r²SCAN relaxation of one form of the boundary, with single points of it and of the perfect crystal, in our DFT code (192 atoms): 432 s on 32 vCPUs (AMD EPYC).", "r²SCAN single points of the bicrystal and the perfect crystal, in our DFT code, 2 runs (96 atoms): 520 to 645 s each on 16 vCPUs (AMD EPYC).", "search for the weakest cut, on the learned potential PET-MAD, 2 runs (96 atoms): 86 to 140 s each on 16 vCPUs (AMD EPYC).", "r²SCAN relaxation and single point of the cleaved cell, in our DFT code, 4 runs (96 atoms): 574 to 831 s each on 32 vCPUs (AMD EPYC, Intel Xeon).", "PBEsol relaxation of the bulk, in our DFT code (6 atoms): 78 s on 16 vCPUs (AMD EPYC).", "PBEsol single points of the bicrystal and the perfect crystal, in our DFT code (96 atoms): 199 s on 16 vCPUs (AMD EPYC).", "PBEsol single point of the cleaved cell, in our DFT code (96 atoms): 226 s on 32 vCPUs (AMD EPYC).", "RPBE relaxation of the bulk, in our DFT code (6 atoms): 65 s on 16 vCPUs (AMD EPYC).", "RPBE single points of the bicrystal and the perfect crystal, in our DFT code (96 atoms): 244 s on 16 vCPUs (AMD EPYC).", "RPBE single point of the cleaved cell, in our DFT code (96 atoms): 215 s on 32 vCPUs (AMD EPYC).", "r²SCAN single points of the bicrystal and the perfect crystal, in our DFT code (192 atoms): 708 s on 32 vCPUs (AMD EPYC)."]}